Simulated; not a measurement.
{"formula": "La2Ir4InSi3", "space_group": "P-4m2", "property": "Bader charges", "method": {"name": "r²SCAN, with Bader's analysis of the density", "program": "our DFT code", "known_error": "In our tests on over 100 crystals, our DFT code's and VASP's mean charges of an element differed by 0.01 e in the median, and by about 0.3 e at most, in perchlorates, where our DFT code's match a calculation with all the electrons."}, "notes": ["Sites are numbered by element in the order of the structure's list, and are given only where an element's atoms differ by 0.05 e or more.", "A Bader charge is not an oxidation state: in a salt it's usually smaller, and in an alloy it also counts how the atoms share the space.", "Our own script averages the atoms' charges, and gives any maximum of the density on a bond between two like atoms of a non-metal or metalloid to those atoms.", "Electrons between the atoms, as in an electride, count as an atom's unless the density has a maximum there.", "The values leave out spin–orbit coupling."], "values": {"mean_charges_e": {"La": 1.63, "Ir": -1.49, "In": 0.56, "Si": 0.71}, "charges_of_unlike_sites_e": {"Ir1": -1.32, "Ir2": -1.34, "Ir3": -1.65, "Si1": 0.16, "Si2": 0.99}, "mean_basin_volumes_Å3": {"La": 19.7, "Ir": 23.1, "In": 16.1, "Si": 12.5}}, "structure": {"cell": {"a": 4.225, "c": 10.384}, "sites": [["La", "2g", 0, 0.5, 0.2474], ["Ir", "1a", 0, 0, 0], ["Ir", "1b", 0.5, 0.5, 0], ["Ir", "2g", 0, 0.5, 0.65], ["In", "1c", 0.5, 0.5, 0.5], ["Si", "1d", 0, 0, 0.5], ["Si", "2g", 0, 0.5, 0.8793]], "relaxed_in": "r²SCAN", "starting_structure": "a guess, made by putting other elements into a known structure and scaling its cell"}, "ground_state": {"method": "r²SCAN", "program": "our DFT code", "energy_above_hull_meV_per_atom": 75, "magnetic_order": "none"}, "run_times": {"this_property": ["Our DFT code, r²SCAN single point with Bader charges (10 atoms, 486 k-points): 60 s on 4 vCPUs (AMD EPYC)."]}}